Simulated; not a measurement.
{"series": "Adsorption of Hf(OtBu)4 on hydroxylated crystalline oxides", "what_changes": "the oxide", "about": "These values are gathered from the members' own records, and the series may have further members that aren't given here. A pair of members is compared in the methods that have both. The methods disagree on it if two put it in opposite orders, each by more than any stated margin, and it's otherwise too close to tell if one is within that margin. Signs are counted likewise. A percentage is null where the mean size is within the margin. Agreement between methods doesn't show that they're right.", "quantities": [{"quantity": "adsorption energy, in eV", "methods_and_checks": ["Plane-wave PAW DFT, with one adsorbate in a periodic slab's cell. A learned potential proposed the poses, r²SCAN+rVV10 relaxed the best, and the other functionals took its lowest structure, which they relaxed again on metals and left as it was elsewhere, so another form may be lower in them. Each value is for the lowest structure found in which the adsorbate stays whole, counted from the clean slab and the free adsorbate, and is negative for binding. A member that reacted in every start, or in effect in its lowest structure, is missing. Reactions weren't searched for and no barrier was calculated, so a member with no remark on a lower product may be only metastable too. Members can also differ in their cell, as each one's coverage shows, and unlike surfaces in their slab's thickness and in how fully they're ended."], "members": [{"member": "hydroxylated α-Al₂O₃(0001), with 15.3 bridging OH per nm²", "note": "0.7 per nm²; Hf bonded to the surface's O at 2.14 Å, hydrogen-bonded; its class is unchecked against measurements", "r²SCAN+rVV10": -1.79, "rev-vdW-DF2": -1.46, "RPBE-D3": -1.7, "HSE06-D3": -1.93, "ωB97M-V": -2.03}, {"member": "hydroxylated anatase TiO₂(001), with 4.7 terminal OH per nm²", "note": "0.4 per nm²; hydrogen-bonded; the search also met a lower product of a reaction, at -1.72 eV in r²SCAN+rVV10; its class is unchecked against measurements", "r²SCAN+rVV10": -1.44, "rev-vdW-DF2": -1.17, "RPBE-D3": -1.44, "HSE06-D3": -1.52}, {"member": "hydroxylated monoclinic ZrO₂(-111), with 4.5 bridging OH per nm²", "note": "0.6 per nm²; Hf bonded to the surface's O at 2.17 Å, hydrogen-bonded, with 2 Zr–O bonds of the slab opened; its class is unchecked against measurements", "r²SCAN+rVV10": -2.84, "rev-vdW-DF2": -2.09, "RPBE-D3": -2.05, "HSE06-D3": -3.09, "ωB97M-V": -3.2}, {"member": "hydroxylated monoclinic HfO₂(-111), with 2.3 terminal OH and 2.3 bridging OH per nm²", "note": "0.6 per nm²; O bonded to the surface's Hf at 2.17 Å; its class is unchecked against measurements", "r²SCAN+rVV10": -3.16, "rev-vdW-DF2": -2.24, "RPBE-D3": -2.07, "HSE06-D3": -3.15, "ωB97M-V": -3.48}], "agreement": {"margin": 0.05, "all methods": {"on_each_member's_sign": {"agree": 4, "disagree": 0}, "on_each_pair's_order": {"agree": 5, "disagree": 0, "too_close_to_tell": 1}}, "rev-vdW-DF2 against r²SCAN+rVV10": {"on_each_member's_sign": {"agree": 4, "disagree": 0}, "on_each_pair's_order": {"agree": 6, "disagree": 0}, "mean_difference": 0.568, "mean_absolute_difference_as_percent_of_the_mean_size": 24.6, "mean_absolute_difference_in_changes_between_members_as_percent_of_their_mean_size": 38.2}, "RPBE-D3 against r²SCAN+rVV10": {"on_each_member's_sign": {"agree": 4, "disagree": 0}, "on_each_pair's_order": {"agree": 5, "disagree": 0, "too_close_to_tell": 1}, "mean_difference": 0.493, "mean_absolute_difference_as_percent_of_the_mean_size": 21.3, "mean_absolute_difference_in_changes_between_members_as_percent_of_their_mean_size": 63.9}, "HSE06-D3 against r²SCAN+rVV10": {"on_each_member's_sign": {"agree": 4, "disagree": 0}, "on_each_pair's_order": {"agree": 6, "disagree": 0}, "mean_difference": -0.115, "mean_absolute_difference_as_percent_of_the_mean_size": 5.2, "mean_absolute_difference_in_changes_between_members_as_percent_of_their_mean_size": 13.5}, "ωB97M-V against r²SCAN+rVV10": {"on_each_member's_sign": {"agree": 3, "disagree": 0}, "on_each_pair's_order": {"agree": 3, "disagree": 0}, "mean_difference": -0.307, "mean_absolute_difference_as_percent_of_the_mean_size": 11.8, "mean_absolute_difference_in_changes_between_members_as_percent_of_their_mean_size": 8.8}}}]}